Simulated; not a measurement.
{"subject": "a clean grain boundary", "material": "CuAl2 (θ phase)", "boundary": "(301)[010] symmetric tilt boundary", "method": "Plane-wave PAW DFT in our DFT code, at 0 K, without vibrations or spin–orbit coupling. The cell is a periodic bicrystal of 84 atoms, with two equivalent boundaries about 13 Å apart. r²SCAN relaxed its atoms (to 0.01 eV/Å, from a shaken start in place of the program's test for saddles) and its third vector, with the other two held at r²SCAN's bulk lattice. The boundary's energy is the bicrystal's excess over the perfect crystal, on the same k-points in the plane. The work of separation is the energy to part one boundary into two faces in the same repeat, so it has no plastic work and no larger reconstruction. The faces are as the cut leaves them, and may keep part of the boundary. r²SCAN relaxed the faces on a coarser mesh, and their energy is on the bicrystal's. The values in PBEsol and RPBE are single points on r²SCAN's structures, scaled evenly to each method's own bulk volume. The bicrystal's mesh has 70 k-points, a Gaussian smearing of 0.15 eV is extrapolated to none, and the smooth cutoff's middle is 450 eV in r²SCAN, 450 eV in PBEsol and 450 eV in RPBE. The search for lower electronic states was on for these energies.", "search": "Potentials only proposed the structures. 3,128 trials, many with annealing, varied the grains' slide and the boundary's number of atoms, in repeats of up to 2 coincidence cells, at the crystal's own composition. Most ran on the learned potential NEP89, and the learned potential PET-MAD ranked the best. The first two searches, which were independent, did not end on the same energy. r²SCAN relaxed 5 candidates, and this is the lowest that ended soundly, or the simplest within 0.003 J/m² plus 0.7% of it. The cut is the weakest that the potential found among 79 flat and wavy ones, with the two weakest compared in r²SCAN.", "lab_check": "Our energies of conducting compounds' boundaries have no lab check, as we found no usable measurement.", "our_tests": "These are of samples from all our crystals. Of 62 boundaries searched again, about three times as long and from other seeds, 4 fell by 3 to 5% in energy and no other by over 1%. In 30, grains 1.7 times as thick changed the energy by 1.3% on average (at most 6.5%), and the excess volume by 0.03 Å (10% of its mean). Relaxing 13 again, with no symmetry and the program's own tolerances and test for saddles, left 12 within 0.5%, while one grain of the other transformed. On six, VASP's r²SCAN was within 3% of our DFT code's in the work of separation, and in the energy within 4%, or 0.003 J/m² for a twin of 0.02.", "doubts": ["Its work of separation is an upper bound, as a larger repeat or a further search may find a weaker cut.", "Some of these results are doubtful; see the notes after them."], "geometry": {"relation": "The upper grain is the lower one turned by 180° about the boundary's normal.", "disorientation_deg": 45, "lower_grain's_directions": {"x": "[010]", "y": "[-103]"}, "r²SCAN_lattice_constants_A": [6.001, 6.001, 4.8], "in_series": ["symmetric tilt about [010], at 135° (the tilt angle, which is 0° on (001))", "twins by 180° about the boundary's normal"]}, "boundary_energy_J_m2": {"r²SCAN": 0.508, "PBEsol": 0.528, "RPBE": 0.455}, "work_of_separation_J_m2": {"r²SCAN": 2.32, "PBEsol": 2.52, "RPBE": 1.86}, "agreement": "The methods agree on the sign of the boundary's energy, and span 14% of r²SCAN's value. The methods agree on the sign of the work of separation, and span 28% of r²SCAN's value.", "r²SCAN_form": {"about": "A bond joins unlike atoms within 3.2 Å, so any between like atoms go uncounted. An atom is disturbed if its nearest shells, of twelve or more atoms, lie, as a root mean square, over a tenth of the shortest bond from their places in either grain. A hole's radius is the distance from its middle to the nearest nucleus. Counts are for one boundary.", "excess_volume_A3_per_A2": -0.04, "repeat_in_coincidence_cells": 1, "repeat's_area_A2": 46.8, "the_boundary's_plane_is": "a glide plane", "disturbed_atoms_per_nm2": 51.3, "net_bonds_missing_per_nm2": -8.5, "bonds_cut_in_separation_per_nm2": 29.9, "shortest_distances_A": {"bicrystal": {"Al–Al": 2.63, "Al–Cu": 2.41, "Cu–Cu": 2.37}, "bulk": {"Al–Al": 2.7, "Al–Cu": 2.56, "Cu–Cu": 2.4}}, "roomiest_hole's_radius_A": {"bicrystal": 2.0, "bulk": 1.85}}, "r²SCAN_sites": {"about": "The 12 most disturbed of the boundary's unlike sites, and then the bulk's.", "columns": ["element", "height_over_the_boundary_A", "in_each_repeat", "bonds", "shortest_bond_A", "mean_bond_A", "voronoi_volume_A3", "bader_charge_e"], "rows": [["Cu", 0.46, 2, 9, 2.41, 2.63, 12.9, -2.17], ["Al", 0.08, 2, 5, 2.53, 2.57, 14.9, 1.11], ["Cu", 1.22, 2, 9, 2.45, 2.67, 12.9, -1.7], ["Al", 0.82, 2, 5, 2.51, 2.69, 15.6, 1.15], ["Al", 1.33, 2, 3, 2.41, 2.44, 14.5, 0.93], ["Al", 1.8, 2, 4, 2.45, 2.49, 15.3, 1.36], ["Cu", 3.22, 2, 8, 2.52, 2.55, 12.1, -2.17], ["Al", 1.83, 2, 4, 2.57, 2.75, 16.0, 0.76], ["Al", 2.67, 2, 4, 2.58, 2.65, 16.0, 0.69], ["Al", 2.78, 2, 5, 2.44, 2.6, 14.8, 1.15], ["Cu", 2.33, 2, 8, 2.44, 2.53, 12.0, -2.36], ["Cu", 4.18, 2, 8, 2.51, 2.55, 12.0, -2.2], ["Cu", "bulk", null, 8, 2.56, 2.56, 12.1, -2.11], ["Al", "bulk", null, 4, 2.56, 2.56, 15.6, 1.05]]}, "r²SCAN_other_forms": [{"repeat_in_coincidence_cells": 2, "boundary_energy_J_m2": 0.565, "excess_volume_A3_per_A2": -0.01}, {"repeat_in_coincidence_cells": 2, "boundary_energy_J_m2": 0.582, "excess_volume_A3_per_A2": 0.05}], "r²SCAN_structure": {"about": "The relaxed bicrystal, in Cartesian Å. One boundary lies at z = 12.89, and the other at about 0.", "cell": [[6.001, 0.0, 0.0], [-3.001, 7.8, 0.0], [0.0, 0.0, 25.781]], "atoms": ["Al 2.03 7.06 0.08", "Cu 2.58 4.61 0.46", "Al 3.05 1.58 0.82", "Cu 0.44 5.33 1.22", "Al -1.34 7.00 1.33", "Al -1.46 3.91 1.80", "Al -0.17 1.30 1.83", "Cu 0.83 7.54 2.33", "Al 1.69 3.40 2.67", "Al 2.64 5.98 2.78", "Cu 3.77 1.98 3.22", "Al -0.23 5.64 3.69", "Al 1.75 0.55 3.70", "Cu 3.73 4.18 4.18", "Al -0.20 2.76 4.54", "Al 4.71 0.09 4.65", "Cu -2.25 6.41 5.07", "Al 1.69 4.94 5.47", "Al 2.80 2.32 5.58", "Cu 0.75 0.84 5.97", "Al -0.21 7.16 6.39", "Al -1.29 4.54 6.50", "Cu 0.75 3.06 6.92", "Al 4.70 1.58 7.31", "Al 2.81 6.76 7.42", "Cu 0.75 5.29 7.82", "Al 2.79 3.81 8.24", "Al 1.70 1.14 8.35", "Cu 0.77 7.52 8.71", "Al -0.25 3.35 9.19", "Al -1.27 6.06 9.20", "Cu 3.73 1.92 9.67", "Al 1.86 5.72 10.11", "Al 5.81 0.50 10.22", "Cu 3.67 4.16 10.56", "Al 1.67 2.60 11.06", "Al -0.04 7.79 11.09", "Al -0.16 4.70 11.56", "Cu -1.95 6.37 11.67", "Al 4.45 2.32 12.07", "Cu 1.93 7.09 12.43", "Al 2.47 4.64 12.81", "Al 0.97 0.74 12.97", "Cu 0.43 3.19 13.35", "Al -0.05 6.22 13.71", "Cu 2.56 2.47 14.11", "Al 4.34 0.80 14.22", "Al 4.46 3.89 14.69", "Al 3.17 6.50 14.72", "Cu 2.17 0.26 15.22", "Al 1.31 4.40 15.56", "Al 0.36 1.82 15.67", "Cu -0.77 5.82 16.11", "Al 3.23 2.16 16.58", "Al 1.25 7.25 16.59", "Cu -0.73 3.62 17.07", "Al 3.20 5.04 17.43", "Al -1.71 7.71 17.54", "Cu 5.25 1.39 17.96", "Al 1.31 2.86 18.36", "Al 0.20 5.48 18.47", "Cu 2.25 6.96 18.86", "Al 3.21 0.64 19.28", "Al 4.29 3.26 19.39", "Cu 2.25 4.74 19.81", "Al -1.70 6.22 20.20", "Al 0.19 1.04 20.31", "Cu 2.25 2.51 20.71", "Al 0.21 3.99 21.13", "Al 1.30 6.66 21.24", "Cu 2.23 0.28 21.60", "Al 3.25 4.45 22.08", "Al 4.27 1.74 22.09", "Cu -0.73 5.88 22.56", "Al 1.14 2.08 23.00", "Al -2.81 7.30 23.11", "Cu -0.67 3.64 23.45", "Al 1.33 5.20 23.95", "Al 3.04 0.01 23.98", "Al 3.16 3.10 24.45", "Cu 4.95 1.43 24.56", "Al -1.45 5.48 24.96", "Cu 1.07 0.71 25.32", "Al 0.53 3.16 25.70"]}, "notes_on_the_results": {"doubts": ["These k-points put a normal stress of 0.3 GPa on the perfect crystal, so the excess volume may be a few hundredths of an Å off."]}, "run_times": ["search for the boundary's low forms, on the learned potential NEP89 (in LAMMPS) and the learned potential PET-MAD, 4 runs: 904 to 1,324 s each on 16 vCPUs (AMD EPYC).", "r²SCAN relaxation of the bulk, in our DFT code (6 atoms): 121 s on 16 vCPUs (AMD EPYC).", "r²SCAN relaxation of one form of the boundary, with single points of it and of the perfect crystal, in our DFT code, 3 runs (78 to 90 atoms): 220 to 286 s each on 16 vCPUs (AMD EPYC, Intel Xeon).", "r²SCAN relaxation of one form of the boundary, with single points of it and of the perfect crystal, in our DFT code, 2 runs (162 atoms): 282 to 347 s each on 32 vCPUs (AMD EPYC).", "r²SCAN single points of the bicrystal and the perfect crystal, in our DFT code (84 atoms): 580 s on 16 vCPUs (AMD EPYC).", "search for the weakest cut, on the learned potential PET-MAD (84 atoms): 71 s on 16 vCPUs (AMD EPYC).", "r²SCAN relaxation and single point of the cleaved cell, in our DFT code, 2 runs (84 atoms): 756 to 797 s each on 16 vCPUs (AMD EPYC).", "PBEsol relaxation of the bulk, in our DFT code (6 atoms): 106 s on 16 vCPUs (AMD EPYC).", "PBEsol single points of the bicrystal and the perfect crystal, in our DFT code (84 atoms): 224 s on 16 vCPUs (AMD EPYC).", "PBEsol single point of the cleaved cell, in our DFT code (84 atoms): 372 s on 16 vCPUs (AMD EPYC).", "RPBE relaxation of the bulk, in our DFT code (6 atoms): 94 s on 16 vCPUs (AMD EPYC).", "RPBE single points of the bicrystal and the perfect crystal, in our DFT code (84 atoms): 215 s on 16 vCPUs (AMD EPYC).", "RPBE single point of the cleaved cell, in our DFT code (84 atoms): 564 s on 16 vCPUs (AMD EPYC).", "r²SCAN single points of the bicrystal and the perfect crystal, in our DFT code, 2 runs (162 atoms): 385 to 713 s each on 32 vCPUs (AMD EPYC)."]}